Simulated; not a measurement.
{"formula": "SrGe6N8", "space_group": "Imm2", "property": "effective masses", "method": {"name": "r²SCAN without spin–orbit coupling or phonons, as the bare bands' conductivity masses, averaged over each edge's carriers at 300 K", "program": "The DFT code and BoltzTraP2 26.3.1", "known_error": "In our tests against HSE06 with spin–orbit coupling, r²SCAN's mean masses were 8% off for the electrons of 12 semiconductors and 13% off for the holes of nine, which were mostly too light."}, "notes": ["A carrier's mass is the harmonic mean over directions.", "The distance to the next band is the least at one k-point, among the states within 0.1 eV of the edge.", "Coordinates of k are in the reciprocal axes of the conventional cell.", "The remaining notes are on the crystal's structure and ground state.", "The gap in r²SCAN is typically 20 to 30% too narrow, by our tests."], "values": {"electron_mass_mₑ": 0.99, "electron_masses_by_direction_mₑ": {"along a": 0.72, "along b": 0.83, "along c": 2.3}, "electron_density_of_states_mass_mₑ": 1.7, "effective_density_of_conduction_states_at_300_K_per_cm3": 5.5e+19, "conduction_bottom_at": "near k = (0, 1, 0.18)", "distance_to_the_next_conduction_band_eV": 0.34, "hole_mass_mₑ": 1.7, "hole_masses_by_direction_mₑ": {"along a": 0.72, "along c": 4.7, "along b": 8.3}, "hole_density_of_states_mass_mₑ": 4.0, "effective_density_of_valence_states_at_300_K_per_cm3": 2e+20, "valence_top_at": "zone-boundary point k = (0.5, 0.5, 0)", "distance_to_the_next_valence_band_eV": 0.16}, "structure": {"cell": {"a": 8.277, "b": 9.698, "c": 5.081}, "sites": [["Sr", "2a", 0, 0, 0], ["Ge", "4d", 0, 0.3754, 0.4875], ["Ge", "8e", 0.2054, 0.3406, -0.0003], ["N", "4c", 0.1989, 0, 0.5889], ["N", "4d", 0, 0.3088, 0.1457], ["N", "8e", 0.1871, 0.3096, 0.6407]], "relaxed_in": "r²SCAN", "starting_structure": "a guess, made by putting other elements into another crystal's structure, and relaxing or resizing it with learned potentials"}, "ground_state": {"method": "r²SCAN", "program": "dft", "energy_above_hull_meV_per_atom": 0, "magnetic_order": "none"}, "run_times": {"this_property": ["r²SCAN single point with band energies (15 atoms, 45 k-points, bands at 54 k-points): 25 s on 4 vCPUs (AMD EPYC).", "r²SCAN single point with band energies, 4 runs (15 atoms, 45 k-points): from 19 s (bands at 257 k-points) to 27 s (bands at 320 k-points) on 16 vCPUs (AMD EPYC), summing to 92 s.", "BoltzTraP2, band interpolation and Boltzmann transport (15 atoms, 4 bands, 555 irreducible k-points): 6 s on 4 vCPUs (AMD EPYC).", "Together these used 27 vCPU-minutes."]}}